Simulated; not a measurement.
{"formula": "Ir3Ga2S2", "space_group": "R-3m", "property": "orbital make-up of the electronic states", "method": {"name": "r²SCAN, with Löwdin's projections of the states", "program": "our DFT code", "known_error": "In our tests on 61 crystals, our DFT code and VASP agreed within 0.05 eV on a centre and 1 point on a share nine times in ten, but another choice of orbitals often changes a share by 10 to 60% of itself, and typically moves a centre by 0.1 eV, or by 0.3 for an early metal's d and 0.7 for a metal's p."}, "notes": ["Our DFT code projects the states on free atoms' orbitals, made orthogonal by Löwdin's method, and our own script averages over energy, so counts and shares are approximate.", "A shell's centre is the mean energy of the middle 80% of its filled states, over all its element's atoms, and its marks are the means around their 10% and 90% points. Its count includes its share of the bonds, so a formally empty shell has one too.", "Energies are from the Fermi level, and states are counted down to −12 eV, or −17 for Ga 4s, Ga 4p and S 3p. A shell may have gaps between its marks, so its centre is a mean and needn't be a level. Weight in a distant band can pull a mark far out, and the centre too.", "Densities of states are of both spins, and are converged to about 5%, except beside narrow peaks and in dips. Those at the Fermi level are averaged over about 0.1 eV, so beside a steep edge they take in its tail.", "The rest of the states lies in shells that aren't named, such as most elements' outer s, or in no orbital, as between the atoms. Most metals' empty p shells aren't projected on, so their neighbours' counts and shares take in part of that weight.", "These states are calculated without spin–orbit coupling, which would split Ir 5d."], "structure": {"cell": {"a": 5.551, "c": 12.699}, "sites": [["Ir", "9d", 0.5, 0, 0.5], ["Ga", "3a", 0, 0, 0], ["Ga", "3b", 0, 0, 0.5], ["S", "6c", 0, 0, 0.2951]], "relaxed_in": "r²SCAN", "starting_structure": "a guess, made by putting other elements into a known structure and scaling its cell"}, "values": {"filled_shells": {"Ir 5d": {"electrons_per_atom": 7.9, "centre_eV": -2.97, "lower_mark_eV": -6.2, "upper_mark_eV": -0.7}, "Ga 4s": {"electrons_per_atom": 1.3, "centre_eV": -6.67, "lower_mark_eV": -8.7, "upper_mark_eV": -2.0}, "Ga 4p": {"electrons_per_atom": 1.9, "centre_eV": -4.09, "lower_mark_eV": null, "upper_mark_eV": -1.0}, "S 3p": {"electrons_per_atom": 4.3, "centre_eV": -4.94, "lower_mark_eV": -8.0, "upper_mark_eV": -1.2}}, "states_at_the_fermi_level_per_eV_per_atom": 0.5, "mean_states_per_eV_per_atom_in_ranges_from_the_fermi_level": {"−1.5 to 0 eV": 0.86, "−0.3 to 0 eV": 0.58, "0 to 0.3 eV": 0.34, "0 to 1.5 eV": 0.24}, "shares_at_the_fermi_level_percent": {"Ir 5d": 55, "Ga 4p": 20, "S 3p": 10, "Ga 4s": 8, "the rest": 7}, "states_at_the_fermi_level_per_eV_per_atom_of_its_element": {"Ir 5d": 0.65, "Ga 4s": 0.15, "Ga 4p": 0.35, "S 3p": 0.18}}, "ground_state": {"method": "r²SCAN", "program": "our DFT code", "energy_above_hull_meV_per_atom": 150, "magnetic_order": "none"}, "notes_on_the_results": {"notes": ["Part of Ga 4p lies far down, among the s bands, which pull its lower mark down to −10.1 eV, so that isn't given as a value.", "Within 1.5 eV of the Fermi level the density of states, per eV and atom and averaged over about 0.1 eV, is highest (1.60) at −1.10 eV. It stays above half of that from −1.33 to −0.78 eV. Within 1.5 eV of the Fermi level it is lowest (0.010) at +0.80 eV."]}, "run_times": {"this_property": ["Our DFT code, r²SCAN single point with density of states (7 atoms, 8×8×8 k-mesh, 15×15×15 k-mesh for the density of states): 8 s on 16 vCPUs (AMD EPYC)."]}}